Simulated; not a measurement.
{"material": "Im-3m Ta(111) on P-3m1 CaMg₂N₂(0001)", "family": "metals on semiconductors and insulators", "design": {"substrate": "CaMg2N2", "film": "Ta", "fit": 1}, "method": "One abrupt interface between two stoichiometric slabs in vacuum, at 0 K, with the film strained to the substrate. Indices are on the axes of each space group's standard setting. Each crystal was relaxed beforehand in r²SCAN+rVV10 in VASP. The learned potential PET-MAD ranked its faces and endings, and with D3 chose the arrangement, and but for magnetic metals and some other magnets set the film's thinning and inner displacements and each slab's far face, which DFT holds as they are. r²SCAN+rVV10 in our DFT code (PAW, 480 eV, dipole correction) relaxed up to 6 Å on each side of the interface, and the same atoms of each slab alone, for up to three pairs of endings. The values are those of the pair with the highest work of separation less the cost of its two cuts, which is the potential's less what the bare slabs gain in DFT. Band edges are those of the unstrained bulk crystals in HSE06, plus any spin–orbit shift from r²SCAN in VASP, lined up by the atoms' potentials in each slab's middle, and followed to the interface along any field there.", "check_against_measurements": {"summary": "The barriers were compared with published measurements on 249 pairs, whatever face was measured and with a pair's two barriers related by its measured gap, and were 0.45 eV off for electrons and 0.53 for holes (root mean square), with the largest misses on wide gaps. Their differences between two substrates under one metal beat predicting none, though for electrons only narrowly without the gaps of over 5 eV, but those between two metals on one substrate didn't: they were 0.44 eV off against 0.38, though 70% of those measured at 0.2 eV or more had the right sign. The works were compared with those of 62 pairs, mostly from liquid drops on ceramics or glass and then raised by 28% (the median by which the solid metals' calculated surface energies exceed their liquids' measured surface tensions), and were 0.76 J/m² too high on average, most of all on nitrides, SiC and diamond, and their differences were worse than predicting none (1.04 against 0.54 J/m²). The dipole is unchecked. Where two metals' barriers were calculated to differ by 0.65 eV or more, the measured difference was typically a third of that, so a ranking of metals is the calculation's, and may not hold in real contacts. The 25 electron barriers that were calculated at 0.6 eV or less, with 1.5 eV or more for holes, were 0.5 eV too low on average. About a fifth of the library was added after this comparison: most of its magnets, ordered alloys and semimetals, every crystal of over 24 atoms, and those with Pr, Nd or a noble gas. Eleven electron barriers with those metals, seven of them Cr's, were then 0.77 eV off, or 0.43 without Cr on BN, which was 2.2 eV too low. Three more were stopped unfinished.", "properties": {"electron barrier": {"bar": "missed, with an error in a change of substrate of 0.63 eV, against a bar of 0.40 and 1.31 for predicting no change", "least_change_taken_as_resolved": "0.65 eV"}, "hole barrier": {"bar": "missed, with an error in a change of substrate of 0.80 eV, against a bar of 0.40 and 1.71 for predicting no change", "least_change_taken_as_resolved": "0.8 eV"}}, "failed": {"a barrier's change between two metals on one substrate": "an error of 0.44 eV, against a bar of 0.40 and 0.38 for predicting no change", "work of separation": "an error in a change of 1.04 J/m², against a bar of 0.45 and 0.54 for predicting no change"}}, "known_limit": "Against measurements of liquid metals on crystals with a gap, this method's works of separation did worse than predicting no change. They are those of ideal, clean faces, and can be many times the measured ones, above all on diamond, SiC and nitrides.", "warnings": ["Nothing tests how far the two crystals would react in time, or whether this interface could be grown. Other faces, endings or oxygen contents can give very different values."], "caution": "Some of these results are doubtful; see the notes after them.", "substrate": {"formula": "CaMg2N2", "space_group": "P-3m1", "lattice_lengths_A": [3.523, 3.523, 6.041], "face": "(0001)", "cells_in_the_ending": 1, "outer_planes_before_relaxing": "Mg, N at 0.6 Å, Ca at 2.2 Å", "on_the_relaxed_bare_face": "each element's outermost atom lies at a depth of 0.0 Å for Mg, 0.6 Å for N and 2.2 Å for Ca", "hse06_gap_eV": 3.31, "r2scan_rvv10_gap_without_spin_orbit_coupling_eV": 2.78, "spin_orbit_coupling_included": false, "bare_ionisation_energy_eV": 3.78, "bare_electron_affinity_eV": 0.47}, "film": {"formula": "Ta", "space_group": "Im-3m", "lattice_lengths_A": [3.294, 3.294, 3.294], "face": "(111)", "cells_in_the_ending": 1, "outer_planes_before_relaxing": "Ta, Ta at 1.0 Å, Ta at 1.9 Å, Ta at 2.9 Å", "note": "The lattice lengths are the unstrained crystal's, and the bare levels the strained film's.", "bare_work_function_eV": 3.95}, "fit": "4 cells of Ta(111) on 7 of CaMg₂N₂(0001), with [01-1] along [5-4-10], in 75.2 Å² and 157 atoms; the film is strained by +0.1% and +0.1% in the plane and +0.0% along its normal", "values": {"electron_barrier_eV": 1.03, "hole_barrier_eV": 2.28, "work_of_separation_J_per_m2": 2.45, "shortest_distance_across_A": 1.99, "interface_dipole_eV": 2.44}, "standard_errors": {}, "definitions": {"electron_barrier_eV": "The substrate's conduction edge less the Fermi level.", "hole_barrier_eV": "The Fermi level less the substrate's valence edge.", "work_of_separation_J_per_m2": "The energy to part the interface into two relaxed slabs, with the film still strained.", "shortest_distance_across_A": "The shortest distance between an atom of the substrate and one of the film.", "interface_dipole_eV": "How far joining raises the film's levels against the substrate's, from where a common vacuum level puts them."}, "search": ["the learned potential PET-MAD, with D3's dispersion, relaxed 32 placings, and has a work of separation of 2.76 J/m² for this one", "CaMg₂N₂ ends, before relaxing and in one cell of its face, in Mg, N at 0.6 Å, Ca at 2.2 Å"], "other_endings": [], "bonding": "shortest distance across 1.99 Å (Ta–N, the film's atom first); contacts within 1.17 times their covalent radii and 0.7 Å of both atoms' shortest: Ta–N 6.6 per nm² at 1.99–2.05 Å, Ta–Mg 19.9 per nm² at 2.73–3.55 Å", "structure": {"cell_A": [[-1.762, 9.153, 0.0], [-7.046, -6.102, 0.0], [0.0, 0.0, 43.2]], "symbols": "Mg N Ca N Mg Mg N Ca N Mg Mg N Ca N Mg Mg N Ca N Mg Mg N Ca N Mg Mg N Ca N Mg Mg N Ca N Mg Mg N Ca N Mg Mg N Ca N Mg Mg N Ca N Mg Mg N Ca N Mg Mg N Ca N Mg Mg N Ca N Mg Mg N Ca N Mg Mg N Ca N Mg Mg N Ca N Mg Mg N Ca N Mg Mg N Ca N Mg Mg N Ca N Mg Mg N Ca N Mg Mg N Ca N Mg Ta Ta Ta Ta Ta Ta Ta Ta Ta Ta Ta Ta Ta Ta Ta Ta Ta Ta Ta Ta Ta Ta Ta Ta Ta Ta Ta Ta Ta Ta Ta Ta Ta Ta Ta Ta Ta Ta Ta Ta Ta Ta Ta Ta Ta Ta Ta Ta Ta Ta Ta Ta", "substrate_atoms": 105, "positions_from_the_learned_potential_A": [[-3.52, -2.03, 6.92], [-5.28, -1.02, 7.51], [-5.28, -3.05, 9.11], [-3.52, -2.03, 10.74], [-5.28, -1.02, 11.28], [-3.52, -2.03, 12.97], [-5.28, -1.02, 13.53], [-5.28, -3.05, 15.14], [-3.52, -2.03, 16.76], [-5.28, -1.02, 17.32], [-3.49, -2.06, 19.0], [-5.29, -1.04, 19.66], [-5.24, -2.98, 21.19], [-3.36, -1.86, 23.11], [-5.09, -0.82, 23.51], [-5.28, 1.02, 6.92], [-7.05, 2.04, 7.51], [-7.04, 0.0, 9.11], [-5.28, 1.02, 10.74], [-7.05, 2.03, 11.28], [-5.28, 1.02, 12.97], [-7.05, 2.03, 13.53], [-7.05, -0.0, 15.14], [-5.28, 1.02, 16.76], [-7.05, 2.03, 17.32], [-5.29, 0.98, 18.96], [-7.06, 1.99, 19.63], [-7.04, -0.14, 21.14], [-5.17, 1.27, 23.22], [-7.16, 1.4, 23.93], [-1.76, 1.02, 6.92], [-3.52, 2.04, 7.51], [-3.52, 0.0, 9.11], [-1.76, 1.02, 10.74], [-3.52, 2.03, 11.28], [-1.76, 1.02, 12.97], [-3.52, 2.03, 13.53], [-3.52, -0.0, 15.14], [-1.76, 1.02, 16.76], [-3.52, 2.03, 17.32], [-1.75, 1.04, 18.99], [-3.55, 2.05, 19.52], [-3.39, -0.01, 21.08], [-1.8, 1.13, 22.28], [-3.28, 2.2, 23.11], [-3.52, 4.07, 6.92], [-5.28, 5.09, 7.51], [-5.28, 3.06, 9.11], [-3.52, 4.07, 10.74], [-5.28, 5.09, 11.28], [-3.52, 4.07, 12.97], [-5.28, 5.09, 13.53], [-5.28, 3.05, 15.14], [-3.52, 4.07, 16.76], [-5.28, 5.09, 17.32], [-3.53, 4.14, 19.01], [-5.33, 5.09, 19.61], [-5.25, 2.93, 20.97], [-3.92, 4.02, 22.46], [-5.74, 3.92, 23.6], [-7.05, 4.07, 6.92], [-7.05, -4.07, 7.51], [-8.8, 3.06, 9.11], [-7.05, 4.07, 10.74], [-7.05, -4.07, 11.28], [-7.05, 4.07, 12.97], [-7.05, -4.07, 13.53], [0.0, 0.0, 15.14], [-7.05, 4.07, 16.76], [-7.05, -4.07, 17.32], [-7.06, 4.07, 19.0], [-7.02, -4.04, 19.6], [-0.06, 0.07, 21.17], [-7.76, 3.46, 23.34], [-7.34, -4.01, 23.35], [-7.05, -2.03, 6.92], [-1.76, 5.09, 7.51], [-1.75, 3.06, 9.11], [-7.05, -2.03, 10.74], [-1.76, 5.09, 11.28], [-7.05, -2.03, 12.97], [-1.76, 5.09, 13.53], [-1.76, 3.05, 15.14], [-7.05, -2.03, 16.76], [-1.76, 5.09, 17.32], [-7.02, -2.05, 18.96], [-1.71, 5.1, 19.61], [-1.76, 3.16, 21.04], [-6.79, -2.02, 22.85], [-3.19, 4.57, 24.27], [-1.76, 7.12, 6.92], [-1.76, -1.02, 7.51], [-3.52, 6.11, 9.11], [-1.76, 7.12, 10.74], [-1.76, -1.02, 11.28], [-1.76, 7.12, 12.97], [-1.76, -1.02, 13.53], [-3.52, 6.1, 15.14], [-1.76, 7.12, 16.76], [-1.76, -1.02, 17.32], [-1.8, 7.11, 19.05], [-1.77, -1.0, 19.6], [-3.69, 6.05, 21.52], [-1.62, 6.06, 24.12], [-2.08, -0.19, 23.91], [-6.85, -5.79, 36.28], [-5.97, -3.25, 35.54], [-1.57, 2.35, 34.8], [-4.22, 1.84, 33.69], [-5.98, -3.25, 32.79], [-1.57, 2.34, 31.83], [-6.86, -5.8, 30.87], [-6.0, -3.26, 29.93], [-1.58, 2.34, 28.92], [-6.88, -5.79, 28.06], [-6.04, -3.32, 26.96], [-1.72, 2.31, 26.0], [-8.31, 3.46, 25.32], [-4.21, 1.84, 36.28], [-3.33, 4.38, 35.54], [-5.97, 3.87, 34.8], [-6.86, -5.79, 33.69], [-3.33, 4.38, 32.79], [-5.98, 3.87, 31.83], [-4.22, 1.83, 30.87], [-3.31, 4.38, 29.94], [-5.97, 3.88, 29.05], [-4.2, 1.8, 28.06], [-3.28, 4.41, 27.13], [-5.81, 3.93, 26.37], [-4.61, 1.57, 25.29], [-7.74, -1.21, 36.28], [-6.85, 1.33, 35.54], [-2.45, 6.92, 34.8], [-3.33, -2.74, 33.69], [-6.86, 1.32, 32.79], [-2.46, 6.92, 31.83], [-7.74, -1.22, 30.87], [-6.87, 1.32, 29.95], [-2.42, 6.91, 28.92], [-7.75, -1.24, 27.89], [-6.88, 1.38, 27.07], [-2.32, 6.87, 25.86], [-7.47, -1.54, 24.7], [-3.33, -2.74, 36.28], [-2.45, -0.2, 35.54], [-5.09, -0.71, 34.8], [-7.74, -1.22, 33.69], [-2.45, -0.2, 32.79], [-5.1, -0.71, 31.83], [-3.34, -2.75, 30.87], [-2.45, -0.21, 29.89], [-5.13, -0.74, 29.04], [-3.33, -2.72, 28.0], [-2.45, -0.24, 26.91], [-5.2, -0.81, 26.35], [-3.35, -2.48, 25.05]], "relaxed_positions_A": [[-3.52, -2.03, 6.92], [-5.28, -1.02, 7.51], [-5.28, -3.05, 9.11], [-3.52, -2.03, 10.74], [-5.28, -1.02, 11.28], [-3.52, -2.03, 12.97], [-5.28, -1.02, 13.53], [-5.28, -3.05, 15.14], [-3.52, -2.03, 16.76], [-5.28, -1.02, 17.32], [-3.51, -2.06, 19.0], [-5.29, -1.07, 19.58], [-5.32, -3.02, 21.17], [-3.46, -2.41, 23.2], [-4.9, -0.9, 23.44], [-5.28, 1.02, 6.92], [-7.05, 2.04, 7.51], [-7.04, 0.0, 9.11], [-5.28, 1.02, 10.74], [-7.05, 2.03, 11.28], [-5.28, 1.02, 12.97], [-7.05, 2.03, 13.53], [-7.05, 0.0, 15.14], [-5.28, 1.02, 16.76], [-7.05, 2.03, 17.32], [-5.33, 0.98, 19.0], [-7.09, 2.03, 19.57], [-6.99, -0.14, 21.31], [-5.25, 0.91, 22.42], [-6.57, 1.48, 23.98], [-1.76, 1.02, 6.92], [-3.52, 2.04, 7.51], [-3.52, 0.0, 9.11], [-1.76, 1.02, 10.74], [-3.52, 2.03, 11.28], [-1.76, 1.02, 12.97], [-3.52, 2.03, 13.53], [-3.52, 0.0, 15.14], [-1.76, 1.02, 16.76], [-3.52, 2.03, 17.32], [-1.75, 1.04, 19.02], [-3.55, 2.03, 19.5], [-3.46, 0.05, 21.03], [-1.85, 1.11, 22.39], [-3.61, 2.0, 23.1], [-3.52, 4.07, 6.92], [-5.28, 5.09, 7.51], [-5.28, 3.06, 9.11], [-3.52, 4.07, 10.74], [-5.28, 5.09, 11.28], [-3.52, 4.07, 12.97], [-5.28, 5.09, 13.53], [-5.28, 3.05, 15.14], [-3.52, 4.07, 16.76], [-5.28, 5.09, 17.32], [-3.55, 4.09, 19.03], [-5.33, 5.09, 19.6], [-5.37, 2.9, 21.06], [-3.82, 3.95, 22.47], [-5.62, 4.55, 23.55], [-7.05, 4.07, 6.92], [-7.05, -4.07, 7.51], [-8.8, 3.06, 9.11], [-7.05, 4.07, 10.74], [-7.05, -4.07, 11.28], [-7.05, 4.07, 12.97], [-7.05, -4.07, 13.53], [0.0, 0.0, 15.14], [-7.05, 4.07, 16.76], [-7.05, -4.07, 17.32], [-7.08, 4.06, 19.0], [-7.03, -4.06, 19.61], [-0.09, 0.08, 21.25], [-7.52, 3.69, 23.29], [-7.36, -3.94, 23.41], [-7.05, -2.03, 6.92], [-1.76, 5.09, 7.51], [-1.75, 3.06, 9.11], [-7.05, -2.03, 10.74], [-1.76, 5.09, 11.28], [-7.05, -2.03, 12.97], [-1.76, 5.09, 13.53], [-1.76, 3.05, 15.14], [-7.05, -2.03, 16.76], [-1.76, 5.09, 17.32], [-7.06, -2.04, 19.0], [-1.77, 5.07, 19.61], [-1.87, 3.15, 21.15], [-6.74, -2.03, 22.89], [-2.96, 4.57, 24.24], [-1.76, 7.12, 6.92], [-1.76, -1.02, 7.51], [-3.52, 6.11, 9.11], [-1.76, 7.12, 10.74], [-1.76, -1.02, 11.28], [-1.76, 7.12, 12.97], [-1.76, -1.02, 13.53], [-3.52, 6.1, 15.14], [-1.76, 7.12, 16.76], [-1.76, -1.02, 17.32], [-1.79, 7.1, 19.07], [-1.77, -1.02, 19.59], [-3.72, 5.98, 21.42], [-1.37, 6.19, 24.17], [-1.92, 0.02, 24.16], [-6.59, -5.67, 36.37], [-5.7, -3.13, 35.63], [-1.3, 2.46, 34.88], [-3.95, 1.95, 33.77], [-5.71, -3.13, 32.87], [-1.31, 2.46, 31.91], [-6.59, -5.68, 30.96], [-5.74, -3.1, 30.04], [-1.26, 2.47, 29.06], [-6.58, -5.64, 28.11], [-5.7, -3.11, 27.11], [-1.26, 2.46, 26.23], [-7.95, 3.61, 25.29], [-3.95, 1.96, 36.37], [-3.06, 4.5, 35.63], [-5.71, 3.99, 34.88], [-6.59, -5.67, 33.77], [-3.07, 4.49, 32.87], [-5.71, 3.99, 31.91], [-3.95, 1.95, 30.96], [-3.03, 4.54, 30.03], [-5.72, 4.05, 29.17], [-3.91, 1.98, 28.29], [-3.01, 4.56, 27.17], [-5.55, 4.18, 26.45], [-3.97, 1.96, 25.82], [-7.47, -1.1, 36.37], [-6.58, 1.45, 35.63], [-2.18, 7.04, 34.88], [-3.07, -2.62, 33.77], [-6.59, 1.44, 32.87], [-2.19, 7.04, 31.91], [-7.47, -1.1, 30.96], [-6.62, 1.45, 30.01], [-2.16, 7.07, 29.0], [-7.48, -1.06, 28.0], [-6.57, 1.54, 27.1], [-2.02, 7.01, 25.87], [-7.25, -1.42, 24.74], [-3.07, -2.62, 36.37], [-2.18, -0.08, 35.63], [-4.82, -0.59, 34.88], [-7.47, -1.1, 33.77], [-2.19, -0.08, 32.87], [-4.83, -0.59, 31.91], [-3.07, -2.63, 30.96], [-2.17, -0.1, 29.98], [-4.87, -0.6, 29.11], [-3.03, -2.53, 28.11], [-2.13, -0.07, 27.04], [-4.91, -0.57, 26.35], [-3.16, -2.4, 25.2]], "largest_force_eV_per_A": 0.04}, "notes_on_the_results": {"warnings": ["The slab of CaMg₂N₂ carries a field, by which its levels are put 0.15 eV lower at the interface than in its middle. The values are less sure for that.", "The joined cell has rearranged, moving an atom of N in CaMg₂N₂ by 1.7 Å, and another search could end elsewhere.", "The crystals have begun to react or mix, and the values include that. These atoms have lost at least half of their shortest bonds to their own crystal, and are bonded to the other: 1 Mg of CaMg₂N₂ (from N to Ta)."]}, "run_times": ["structure search with the learned potential PET-MAD and D3 (157 atoms): 295 s on 16 vCPUs (AMD EPYC).", "r²SCAN+rVV10 potentials and edges of a bulk crystal in our DFT code (5 atoms): 5 s on 16 vCPUs (AMD EPYC).", "HSE06 band edges of a bulk crystal in our DFT code (5 atoms): 5 s on 16 vCPUs (AMD EPYC).", "r²SCAN+rVV10 relaxation of a slab in our DFT code (157 atoms): 1,092 s on 16 vCPUs (AMD EPYC).", "r²SCAN+rVV10 single point of a slab in our DFT code, 3 runs (52 to 157 atoms): 37 to 531 s each on 16 vCPUs (AMD EPYC, Intel Xeon).", "r²SCAN+rVV10 relaxation of a slab in our DFT code, 2 runs (52 to 105 atoms): 39 to 90 s each on 16 vCPUs (AMD EPYC, Intel Xeon)."]}